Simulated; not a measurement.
{"formula": "Lu(OH)2Br", "space_group": "Pnma", "property": "effective masses", "method": {"name": "r²SCAN+rVV10 without spin–orbit coupling or phonons, as the bare bands' conductivity masses, averaged over each edge's carriers at 300 K", "program": "The DFT code and BoltzTraP2 26.3.1", "known_error": "In our tests against HSE06 with spin–orbit coupling, r²SCAN's mean masses were 8% off for the electrons of 12 semiconductors and 13% off for the holes of nine, which were mostly too light."}, "notes": ["The layers lie in the bc plane.", "A carrier's mass is the harmonic mean over directions.", "The distance to the next band is the least at one k-point, among the states within 0.1 eV of the edge.", "r²SCAN puts lutetium's filled 4f level too high, so it may form the valence top here or mix into it, where a real crystal's doesn't.", "The remaining notes are on the crystal's structure and ground state.", "The gap in r²SCAN+rVV10 is typically 20 to 30% too narrow, by our tests."], "values": {"electron_mass_mₑ": 1.1, "electron_masses_by_direction_mₑ": {"along b": 0.88, "along a": 1.0, "along c": 1.6}, "electron_mass_within_layers_mₑ": 1.1, "electron_density_of_states_mass_mₑ": 1.1, "effective_density_of_conduction_states_at_300_K_per_cm3": 2.8e+19, "conduction_bottom_at": "Γ", "distance_to_the_next_conduction_band_eV": 0.16, "hole_mass_mₑ": 2.2, "hole_masses_by_direction_mₑ": {"along c": 1.1, "along b": 3.0, "along a": 9.7}, "hole_mass_within_layers_mₑ": 1.6, "hole_density_of_states_mass_mₑ": 3.8, "effective_density_of_valence_states_at_300_K_per_cm3": 1.8e+20, "valence_top_at": "Γ", "distance_to_the_next_valence_band_eV": 0.0}, "structure": {"cell": {"a": 13.178, "b": 3.564, "c": 6.178}, "sites": [["Lu", "4c", 0.0497, 0.25, 0.2494], ["O", "4c", 0.0426, 0.25, 0.6312], ["O", "4c", 0.4236, 0.25, 0.5009], ["H", "4c", 0.1113, 0.25, 0.6879], ["H", "4c", 0.3535, 0.25, 0.4527], ["Br", "4c", 0.2884, 0.25, 0.8973]], "relaxed_in": "r²SCAN+rVV10", "starting_structure": "a guess, made by putting other elements into another crystal's structure, and relaxing or resizing it with learned potentials"}, "ground_state": {"method": "r²SCAN+rVV10", "program": "dft", "energy_above_hull_meV_per_atom": 0, "magnetic_order": "none"}, "run_times": {"this_property": ["r²SCAN+rVV10 single point with band energies, 6 runs (24 atoms, 30 k-points): from 12 s (bands at 45 k-points) to 60 s (bands at 320 k-points) on 16 vCPUs (Intel Xeon), summing to 3.9 min.", "BoltzTraP2, band interpolation and Boltzmann transport (24 atoms, 8 bands, 656 irreducible k-points): 23 s on 4 vCPUs (AMD EPYC).", "Together these used 64 vCPU-minutes."]}}